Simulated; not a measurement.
{"series": "Adsorption of ZnEt2 on bare oxides", "what_changes": "the oxide", "about": "These values are gathered from the members' own records, and the series may have further members that aren't given here. A pair of members is compared in the methods that have both. The methods disagree on it if two put it in opposite orders, each by more than any stated margin, and it's otherwise too close to tell if one is within that margin. Signs are counted likewise. A percentage is null where the mean size is within the margin. Agreement between methods doesn't show that they're right.", "quantities": [{"quantity": "adsorption energy, in eV", "methods_and_checks": ["Plane-wave PAW DFT, with one adsorbate in a periodic slab's cell. A learned potential proposed the poses, r²SCAN+rVV10 relaxed the best, and the other functionals took its lowest structure, which they relaxed again on metals and left as it was elsewhere, so another form may be lower in them. Each value is for the lowest structure found in which the adsorbate stays whole, counted from the clean slab and the free adsorbate, and is negative for binding. A member that reacted in every start, or in effect in its lowest structure, is missing. Reactions weren't searched for and no barrier was calculated, so a member with no remark on a lower product may be only metastable too. Members can also differ in their cell, as each one's coverage shows, and unlike surfaces in their slab's thickness and in how fully they're ended."], "members": [{"member": "bare MgO(100)", "note": "0.7 per nm²; Zn bonded to the surface's O at 2.12 Å; its class is unchecked against measurements", "r²SCAN+rVV10": -0.94, "rev-vdW-DF2": -0.62, "RPBE-D3": -0.85, "HSE06-D3": -1.19, "ωB97M-V": -0.9}, {"member": "bare α-Al₂O₃(0001)", "note": "0.7 per nm²; Zn bonded to the surface's O at 1.95 Å; the search also met a lower product of a reaction, at -2.63 eV in r²SCAN+rVV10; its class is unchecked against measurements", "r²SCAN+rVV10": -2.2, "rev-vdW-DF2": -1.74, "RPBE-D3": -1.83, "HSE06-D3": -2.33, "ωB97M-V": -2.17}, {"member": "bare anatase TiO₂(101)", "note": "0.5 per nm²; Zn bonded to the surface's O at 2.08 Å; its class is unchecked against measurements", "r²SCAN+rVV10": -1.02, "rev-vdW-DF2": -0.67, "RPBE-D3": -0.74, "HSE06-D3": -1.09, "ωB97M-V": -0.93}, {"member": "bare NiO(100)", "note": "0.7 per nm²; Zn bonded to the surface's Ni at 2.48 Å; its class is unchecked against measurements", "r²SCAN+rVV10": -1.37, "rev-vdW-DF2": -1.04, "RPBE-D3": -1.11, "HSE06-D3": -1.22}, {"member": "bare Cu₂O(111)", "note": "0.8 per nm²; Zn bonded to the surface's Cu at 2.42 Å; counted from another form of the clean slab, 0.11 eV below its first in r²SCAN+rVV10; the search also met a lower product of a reaction, at -2.60 eV in r²SCAN+rVV10; its class is unchecked against measurements", "r²SCAN+rVV10": -1.98, "rev-vdW-DF2": -1.5, "RPBE-D3": -1.82, "HSE06-D3": -2.04, "ωB97M-V": -1.9}, {"member": "bare wurtzite ZnO(10-10)", "note": "0.5 per nm²; Zn bonded to the surface's O at 1.96 Å; the search also met a lower product of a reaction, at -1.87 eV in r²SCAN+rVV10; its class is unchecked against measurements", "r²SCAN+rVV10": -1.78, "rev-vdW-DF2": -1.31, "RPBE-D3": -1.5, "HSE06-D3": -1.77, "ωB97M-V": -1.74}, {"member": "bare β-Ga₂O₃(010)", "note": "0.7 per nm²; Zn bonded to the surface's Ga at 2.40 Å; counted from a metastable form of the clean slab; the search also met a lower product of a reaction, at -3.35 eV in r²SCAN+rVV10; its class is unchecked against measurements", "r²SCAN+rVV10": -2.46, "rev-vdW-DF2": -1.78, "RPBE-D3": -1.53, "HSE06-D3": -2.42, "ωB97M-V": -2.37}, {"member": "bare bixbyite Y₂O₃(111)", "note": "0.5 per nm²; Zn bonded to the surface's O at 2.02 Å; its class is unchecked against measurements", "r²SCAN+rVV10": -1.9, "rev-vdW-DF2": -1.44, "RPBE-D3": -1.37, "HSE06-D3": -2.01, "ωB97M-V": -1.93}, {"member": "bare monoclinic ZrO₂(-111)", "note": "0.8 per nm²; Zn bonded to the surface's O at 2.09 Å; its class is unchecked against measurements", "r²SCAN+rVV10": -1.59, "rev-vdW-DF2": -1.09, "RPBE-D3": -0.97, "HSE06-D3": -1.67, "ωB97M-V": -1.62}, {"member": "bare α-MoO₃(010)", "note": "0.8 per nm²; Zn bonded to the surface's O at 2.07 Å; the search also met a lower product of a reaction, at -2.28 eV in r²SCAN+rVV10; that product may have a partly filled band, so its energy may depend more than usual on the coverage; its class is unchecked against measurements; its own record has a doubt", "r²SCAN+rVV10": -0.96, "rev-vdW-DF2": -0.75, "RPBE-D3": -0.56, "HSE06-D3": -0.46}, {"member": "bare bixbyite In₂O₃(111)", "note": "0.6 per nm²; Zn bonded to the surface's O at 2.13 Å; the search also met a lower product of a reaction, at -2.58 eV in r²SCAN+rVV10; that product may have a partly filled band, so its energy may depend more than usual on the coverage; its class is unchecked against measurements; its own record has a doubt", "r²SCAN+rVV10": -1.46, "rev-vdW-DF2": -0.93, "RPBE-D3": -0.84, "HSE06-D3": -1.45, "ωB97M-V": -1.45}, {"member": "bare rutile SnO₂(110)", "note": "0.8 per nm²; Zn bonded to the surface's O at 2.02 Å; on a denser k-mesh than usual; this state may have a partly filled band, so its energy may depend more than usual on the coverage; the search also met a lower product of a reaction, at -2.99 eV in r²SCAN+rVV10; that product may have a partly filled band, so its energy may depend more than usual on the coverage; its class is unchecked against measurements; its own record has a doubt", "r²SCAN+rVV10": -1.42, "rev-vdW-DF2": -1.29, "RPBE-D3": -1.09}, {"member": "bare hexagonal La₂O₃(0001)", "note": "0.8 per nm²; Zn bonded to the surface's O at 2.07 Å; its class is unchecked against measurements", "r²SCAN+rVV10": -1.17, "rev-vdW-DF2": -0.81, "RPBE-D3": -0.73, "HSE06-D3": -1.35, "ωB97M-V": -1.15}, {"member": "bare monoclinic HfO₂(-111)", "note": "0.8 per nm²; Zn bonded to the surface's O at 2.08 Å; its class is unchecked against measurements", "r²SCAN+rVV10": -1.64, "rev-vdW-DF2": -1.08, "RPBE-D3": -0.93, "HSE06-D3": -1.67, "ωB97M-V": -1.65}, {"member": "bare monoclinic WO₃(001)", "note": "0.9 per nm²; H partly bonded to the surface's W at 2.30 Å; the search also met a lower product of a reaction, at -2.07 eV in r²SCAN+rVV10; that product may have a partly filled band, so its energy may depend more than usual on the coverage; its class is unchecked against measurements; its own record has a doubt", "r²SCAN+rVV10": -1.07, "rev-vdW-DF2": -0.78, "RPBE-D3": -0.92, "HSE06-D3": -1.06}], "agreement": {"margin": 0.05, "all methods": {"on_each_member's_sign": {"agree": 15, "disagree": 0}, "on_each_pair's_order": {"agree": 75, "disagree": 16, "too_close_to_tell": 14}}, "rev-vdW-DF2 against r²SCAN+rVV10": {"on_each_member's_sign": {"agree": 15, "disagree": 0}, "on_each_pair's_order": {"agree": 89, "disagree": 4, "too_close_to_tell": 12}, "mean_difference": 0.409, "mean_absolute_difference_as_percent_of_the_mean_size": 26.7, "mean_absolute_difference_in_changes_between_members_as_percent_of_their_mean_size": 30.1}, "RPBE-D3 against r²SCAN+rVV10": {"on_each_member's_sign": {"agree": 15, "disagree": 0}, "on_each_pair's_order": {"agree": 82, "disagree": 12, "too_close_to_tell": 11}, "mean_difference": 0.411, "mean_absolute_difference_as_percent_of_the_mean_size": 26.9, "mean_absolute_difference_in_changes_between_members_as_percent_of_their_mean_size": 49.1}, "HSE06-D3 against r²SCAN+rVV10": {"on_each_member's_sign": {"agree": 14, "disagree": 0}, "on_each_pair's_order": {"agree": 83, "disagree": 3, "too_close_to_tell": 5}, "mean_difference": -0.0136, "mean_absolute_difference_as_percent_of_the_mean_size": 7.6, "mean_absolute_difference_in_changes_between_members_as_percent_of_their_mean_size": 31.8}, "ωB97M-V against r²SCAN+rVV10": {"on_each_member's_sign": {"agree": 11, "disagree": 0}, "on_each_pair's_order": {"agree": 52, "disagree": 0, "too_close_to_tell": 3}, "mean_difference": 0.03, "mean_absolute_difference_as_percent_of_the_mean_size": 2.6, "mean_absolute_difference_in_changes_between_members_as_percent_of_their_mean_size": 9.0}}}]}